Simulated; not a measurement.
{"material": "Pnma La₂S₃(100) on R-3m NaHoS₂(10-14)", "family": "junctions of semiconductors and insulators", "design": {"substrate": "NaHoS2", "film": "La2S3", "fit": 1}, "method": "Our DFT code. r²SCAN+rVV10 with PAW at 480 eV and a dipole correction, on two stoichiometric slabs that meet at one interface, in vacuum. A metal's slab is about 12 Å thick, and another's about 18 to 22 Å, or less in the densest crystals. The learned potential PET-MAD, with D3, thins the strained film, relaxes each slab's far face, and searches the placings of a few stored endings. It moves a magnetic metal, and some other magnets, only as a whole, and those thin as a usual metal does. For up to three pairs of endings, DFT then relaxes up to 6 Å on each side of the interface, with the rest of the film rigid, and the same atoms of each slab alone. The values are those of the pair with the highest work of separation less the cost of its two cuts, which is the potential's less what the bare slabs gain in DFT. Band edges are the unstrained bulk crystals' in HSE06, plus spin–orbit shifts from r²SCAN in VASP where an element is as heavy as Cu (in a magnet, only with Se, Br, Te or I). They are lined up by the atoms' potentials in each slab's middle, and followed to the interface along any field there. Where a metal's carriers enter r²SCAN's own bands, they are read just behind the relaxed atoms. The crystals were relaxed once beforehand in VASP's r²SCAN+rVV10, and PET-MAD ranked their faces.", "check_against_measurements": {"summary": "The valence offsets were compared with published measurements on 103 pairs, whatever face was measured, and the conduction offsets on 40, many of them derived from measured gaps. They were 0.91 and 0.93 eV off (root mean square). Half of the valence offsets were within 0.38 eV, but 19 missed by over 1 eV, and the worst by 3.9 eV. Sorted afterwards, those with a face that is said to be made neutral by a partly filled plane, or with a warning of a field, did no better than predicting no change, and those with a gap of over 6 eV were about 1.2 eV off. The work and the dipole are unchecked. About a fifth of the library was added after this comparison: most of its magnets, ordered alloys and semimetals, every crystal of over 24 atoms, and those with Pr, Nd or a noble gas.", "properties": {"valence offset": {"bar": "missed, with a mean error in a change of 0.92 eV, against a bar of 0.35 and 1.76 for predicting no change", "least_change_taken_as_resolved": "0.95 eV"}, "conduction offset": {"bar": "missed, with a mean error in a change of 0.70 eV, against a bar of 0.35 and 1.42 for predicting no change", "least_change_taken_as_resolved": "0.95 eV"}}}, "known_limit": "Where our DFT code holds a lanthanide's 4f shell in the core, it uses pslibrary's PAW files with an added f projector. That projector was set by agreement with VASP, so a repeat in VASP isn't wholly independent.", "no_result": "The band edges of bulk La₂S₃ couldn't be calculated, so no DFT was run on the interface. The electrons did not reach self-consistency.", "run_times": ["r²SCAN+rVV10 potentials and edges of a bulk crystal in our DFT code, 2 runs (4 to 20 atoms): 4 to 9 s each on 16 vCPUs (AMD EPYC).", "HSE06 band edges of a bulk crystal in our DFT code (4 atoms): 23 s on 16 vCPUs (Intel Xeon).", "HSE06 band edges of a bulk crystal in our DFT code (20 atoms): 6 s on 60 vCPUs (AMD EPYC).", "structure search with the learned potential PET-MAD and D3 (232 atoms): 306 s on 16 vCPUs (AMD EPYC)."]}